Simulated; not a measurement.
{"film": "amorphous InGaZnO₄ (cooled at 3 K/ps)", "defect": "one added F", "series": "Added F atoms in amorphous InGaZnO₄ (cooled at 3 K/ps), from site to site", "method": "Plane-wave PAW DFT in our DFT code, at the one k-point (¼, ¼, ¼) and at the film's own fixed lattice. r²SCAN found the structures, with the middle of a smooth cutoff at 330 eV in the searches and then at 540 eV. HSE06, DD-PBE0 and HISS are single points at those structures, at 510 eV. DD-PBE0 has 1/ε∞ = 0.275 of exact exchange, by the film's calculated ε∞, and HISS is a double range-separated hybrid. An even number of electrons was relaxed without spin, and then tested for a lower magnetic state in r²SCAN, but not in the hybrids. \"HSE06, relaxed\" is no single point, but has each structure converged again in HSE06. At each charge DFT relaxed starting structures about the site. Where a first round of those gave a form of the wanted sort, with an even number of electrons, a learned potential proposed more. The lowest form of that sort was taken, which needn't be the lowest in the cell. Where hops were searched, it then settled, step by step, into any lower minimum that it reaches with its charge kept, either over less than 0.2 eV or, if that minimum is no hop away, by a way no higher than its lowest hop. The film wasn't annealed about it. Only the ion F⁻ was searched, between the film's atoms or in the place of an O that it pushes out. The first starts lay within about 3.5 Å of the chosen O, and were followed wherever they relaxed to. A hop moves the defect by over 1.5 Å, or changes which anions are bonded to each other. It keeps its charge all the way, and in r²SCAN has a barrier back of at least 0.15 eV. Ways on which the charge leaves for a band weren't aimed at, and don't count. A move of under 2.5 Å counts only if the ion both loses a metal and gains one. Changing places with an O was hardly searched. A hop may only cross the void that it's in, and leaving that can take several times as much, so the lowest doesn't show how mobile it is. A hop's barrier is r²SCAN's highest saddle over the start, with no zero-point energy or correction for images. Where it has several, those within 0.1 eV of that one were tested too, and some lower ones, as where its prefactor is large. Its rate adds the waiting time over any of them that lengthens the wait by a quarter or more in some method. An untested one may still be the slowest. A rate is along that one way, and counts no time in any minimum but the start. A hop's end may fall further. A single hop may be undone, so these aren't the activation energies of diffusion. Climbing-image nudged elastic bands (NEBs) ran towards the likeliest neighbouring minima. A saddle was sought at each hump, and any that converged was relaxed down both sides, until saddles, or NEBs with no hump, joined the two ends, or a few rounds had run. The lowest hops found are given, with each sort of end in turn. Rates are from harmonic transition-state theory with quantum modes and no thermal expansion, times Skodje and Truhlar's tunnelling factor for a parabolic barrier. A prefactor is one saddle's rate divided by exp(−barrier/kT), so it includes the zero-point energy, which the barrier leaves out. Every method's rate has r²SCAN's prefactor, in which any other mode within 15 cm⁻¹ of zero counts as 15. The modes are the whole cell's, at the lower cutoff. Structures and charges are r²SCAN's. A way that was still unjoined after a few rounds of NEBs was dropped, unless those put it under every joined hop, in which case more were run. In, Ga and Zn count as bonded to O, F or N within 2.65, 2.35 and 2.5 Å, and to Cl within 0.35 more. Two anions are bonded within 2.1 Å, or 2.3 with Cl. A metal's count of O leaves out an added O₂. Its bond to O is broken or made if it passes that length by 0.15 Å on both sides.", "film's_making": "The film is modelled by 8 cubic, periodic and stoichiometric cells of 168 atoms, with no surface and no hydrogen of their own. A learned potential cooled each from a melt, at 3 K/ps from 1,900 to 700 K, at no pressure. r²SCAN relaxed the cells to zero pressure, though a cube keeps a shear stress of about 1 GPa, and aged them: it put a vacancy (neutral, and +2) or a proton at each O, or a hydride beside each metal atom, relaxed, undid that and relaxed again, and kept any form that was over 0.04 eV lower with no O–O or metal–metal bond. A wider search can still find lower ones. A sputtered or ALD film isn't made so, and its structure may differ.", "known_errors": "At 14 sites of seven such defects in two compositions, r²SCAN's search was repeated with about twice the starts and paths. Two, of F and Cl in an O's place, found lower starts and hadn't ended. Of the others' 14 lowest barriers, eight stayed within 0.05 eV, and six fell, by 3 to 23%, so a lower hop is often missed. Converged again in cells four times as large, in r²SCAN at the lower cutoff, 13 barriers moved by 0.06 eV (root mean square; 4% of their mean), and one of them by about 20%. Another, which moves 26 atoms, didn't converge there. At the same structures, 94 r²SCAN barriers, none of them O₂'s, differed in VASP by 0.05 eV (root mean square; 4% of their mean), and the oxide ion's by 9%. Against the RPA at the same structures, 131 barriers of F, Cl, N₂ and the oxide ion differed by 8% in r²SCAN, 4% in HSE06, 5% in DD-PBE0 and 14% in HISS (root mean squares, over their mean of 1.3 eV). These defects' prefactors weren't tested, and nor was the harmonic approximation.", "lab_check": "We know of no measured barrier or rate that is surely this defect's, so these values are unchecked.", "cell": {"atoms": "In24 Ga24 Zn24 O96", "side_Å": 12.8, "film's_density_g/cm³": 5.88}, "site": "cell 8, site 156, an O that was chosen at random, apart from its cell's others", "charges": [{"charge": "−1", "start": {"it_is": "a fluoride ion", "its_anions": [{"atom": "F", "its_metals_(and_how_many_O_each_has)": "In at 2.17 Å (5 O), In at 2.23 Å (5 O), Zn at 2.47 Å (4 O)", "Bader_charge_e": -0.8}]}, "search": "21 relaxations at neighbouring places, 32 NEBs and 33 saddles, some of which may be the same", "hops": [{"hop": "F moves to another place", "its_move_Å": 3.7, "its_metals": {"kept": "none", "lost": "In2Zn", "gained": "Ga2Zn"}, "saddles_on_the_way": 2, "film's_change": {"furthest_move": "F by 3.70 Å", "move_over_0.5_Å": "1 F, 3 O, 1 In and 2 Zn", "bonds_broken": "1 In–O and 1 Zn–O", "bonds_made": "3 In–O, 1 Ga–O and 1 Zn–O"}, "saddle": {"its_unstable_mode_moves_most": "F", "its_anions": [{"atom": "F", "its_metals_(and_how_many_O_each_has)": "In at 2.06 Å (5 O)", "Bader_charge_e": -0.81}], "atoms_within_3.5_Å_of_the_moving_F_xyz": "F 0.00 0.00 0.00; In 1.46 -1.34 -0.56; O -1.90 0.53 1.41; O 1.21 -0.01 -2.28; O 2.60 0.32 0.44; In 1.74 1.78 -0.94; Ga -0.77 1.88 1.81; O 0.57 2.58 0.68; O -0.20 -2.30 -1.63; Zn -2.71 0.97 -0.34; Ga -0.35 -0.86 -2.88; Zn 2.01 0.73 2.20; O -1.93 -2.51 0.92; Ga -2.40 -1.10 2.03; O 1.62 -2.89 0.78; O -1.98 2.74 -0.84", "imaginary_wavenumber_cm⁻¹": 80}, "end": {"it_is": "a fluoride ion", "its_anions": [{"atom": "F", "its_metals_(and_how_many_O_each_has)": "Ga at 1.99 Å (5 O), Zn at 2.01 Å (4 O), Ga at 2.13 Å (4 O)", "Bader_charge_e": -0.81}]}, "end_over_the_start_eV": {"r²SCAN": 0.35, "HSE06": 0.46, "DD-PBE0": 0.5, "HISS": 0.69, "HSE06, relaxed": 0.47}, "barrier_eV": {"r²SCAN": 1.2, "HSE06": 1.23, "DD-PBE0": 1.25, "HISS": 1.28, "HSE06, relaxed": 1.23}, "barrier's_range_across_methods": {"eV": 0.07, "percent_of_their_mean": 6}, "zero-point_change_eV": 0.0, "rates": {"100 °C": {"prefactor_THz": 2.5, "log10_of_the_rate_per_second": {"r²SCAN": -3.9, "HSE06": -4.3, "DD-PBE0": -4.4, "HISS": -4.9, "HSE06, relaxed": -4.3}, "range_in_decades": 1.0}, "250 °C": {"prefactor_THz": 2.7, "log10_of_the_rate_per_second": {"r²SCAN": 0.8, "HSE06": 0.6, "DD-PBE0": 0.4, "HISS": 0.1, "HSE06, relaxed": 0.5}, "range_in_decades": 0.7}, "400 °C": {"prefactor_THz": 2.8, "log10_of_the_rate_per_second": {"r²SCAN": 3.4, "HSE06": 3.2, "DD-PBE0": 3.1, "HISS": 2.9, "HSE06, relaxed": 3.2}, "range_in_decades": 0.6}}}, {"hop": "F moves to another place", "its_move_Å": 3.8, "its_metals": {"kept": "none", "lost": "In2Zn", "gained": "InGaZn"}, "saddles_on_the_way": 1, "film's_change": {"furthest_move": "F by 3.80 Å", "move_over_0.5_Å": "1 F, 6 O and 2 Zn", "bonds_broken": "1 In–O and 2 Zn–O", "bonds_made": "1 In–O, 1 Ga–O and 1 Zn–O"}, "saddle": {"its_unstable_mode_moves_most": "F", "its_anions": [{"atom": "F", "its_metals_(and_how_many_O_each_has)": "Ga at 2.03 Å (4 O), In at 2.10 Å (5 O), Zn at 2.17 Å (4 O)", "Bader_charge_e": -0.81}], "atoms_within_3.5_Å_of_the_moving_F_xyz": "F 0.00 0.00 0.00; Ga 0.18 -1.45 1.41; In -0.45 -1.01 -1.79; Zn 0.06 1.77 1.26; O -0.11 0.08 2.40; O -0.46 -2.37 -0.13; O 0.95 2.27 -0.34; O 1.55 -0.40 -2.31; In 2.45 1.05 -1.10; O -0.89 0.90 -2.80; O -1.43 -2.06 2.27; O 1.68 -2.43 1.79", "imaginary_wavenumber_cm⁻¹": 111}, "end": {"it_is": "a fluoride ion", "its_anions": [{"atom": "F", "its_metals_(and_how_many_O_each_has)": "Ga at 1.99 Å (4 O), Zn at 2.06 Å (4 O), In at 2.48 Å (5 O)", "Bader_charge_e": -0.8}]}, "end_over_the_start_eV": {"r²SCAN": 0.29, "HSE06": 0.21, "DD-PBE0": 0.19, "HISS": 0.12, "HSE06, relaxed": 0.22}, "barrier_eV": {"r²SCAN": 1.25, "HSE06": 1.13, "DD-PBE0": 1.11, "HISS": 1.06, "HSE06, relaxed": 1.14}, "barrier's_range_across_methods": {"eV": 0.19, "percent_of_their_mean": 17}, "zero-point_change_eV": 0.04, "rates": {"100 °C": {"prefactor_THz": 0.25, "log10_of_the_rate_per_second": {"r²SCAN": -5.4, "HSE06": -3.8, "DD-PBE0": -3.6, "HISS": -2.9, "HSE06, relaxed": -3.9}, "range_in_decades": 2.6}, "250 °C": {"prefactor_THz": 0.3, "log10_of_the_rate_per_second": {"r²SCAN": -0.5, "HSE06": 0.6, "DD-PBE0": 0.8, "HISS": 1.3, "HSE06, relaxed": 0.5}, "range_in_decades": 1.8}, "400 °C": {"prefactor_THz": 0.33, "log10_of_the_rate_per_second": {"r²SCAN": 2.2, "HSE06": 3.1, "DD-PBE0": 3.2, "HISS": 3.6, "HSE06, relaxed": 3.0}, "range_in_decades": 1.4}}}], "barriers_of_the_other_hops_that_were_found,_in_r²SCAN_at_the_lower_cutoff_eV": [1.52, 2.26, 2.38]}], "note_on_the_runs": "A run of rough relaxations has up to four, with the time of all and the steps of the longest.", "run_times": ["rough r²SCAN relaxations of a search, in our DFT code, 6 runs (169 atoms): 173 to 948 s each on 4 vCPUs (AMD EPYC, Intel Xeon).", "rough r²SCAN bands, with their saddles and descents, in our DFT code, 32 runs (169 atoms): 301 to 8,185 s each on 4 vCPUs (AMD EPYC, Intel Xeon).", "r²SCAN saddle search and single point, in our DFT code, 2 runs (169 atoms): 558 to 640 s each on 8 vCPUs (Intel Xeon).", "single points in HSE06, DD-PBE0, HISS, with the search for lower states, in our DFT code, 4 runs (169 atoms): 40 to 44 s each on one H100.", "HSE06 saddle search and single point, in our DFT code, 2 runs (169 atoms): 29 to 35 s each on one H100.", "r²SCAN relaxation and single point, in our DFT code, 2 runs (169 atoms): 243 to 718 s each on 8 vCPUs (AMD EPYC, Intel Xeon).", "HSE06 relaxation and single point, in our DFT code, 2 runs (169 atoms): 23 to 24 s each on one H100.", "the whole cell's rough r²SCAN force constants, by finite differences, in our DFT code, 3 runs (169 atoms): 212 to 278 s each on one H100."]}